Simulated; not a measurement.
{"title": "Ordered monolayers of R–SiMe₂(NMe₂) (R = butyl) on hydroxylated α-Al₂O₃(0001), with 15.3 bridging OH per nm²", "method": "Plane-wave PAW DFT in VASP 6.6.1, at 0 K with no vibrations. rev-vdW-DF2 relaxed the structures, and r²SCAN+rVV10, optB88-vdW and BEEF-vdW are single points on those. The three vdW-DFs use VASP's recommended PAW datasets at 500 eV, and r²SCAN+rVV10 harder ones at 600 eV. The single points have real-space projectors, a dipole correction and on a metal a finer mesh of k-points than the relaxations. Smearing is Gaussian, of 0.15 eV on a metal and otherwise 0.03, and energies are extrapolated to none. At each density, rigid molecules with extended chains were packed from random starts, the learned potential PET-MAD-S with D3 relaxed and varied the best of those, and DFT relaxed the lowest few. The free molecule is the lowest of up to four conformers, with its chain extended.", "known_errors": "This kind of calculation missed our marks against measured monolayers, each of which was compared at its measured density, or else at the one with the lowest energy per molecule. For 33 layers the change of work function was off by 0.5 to 0.6 eV (69 to 87%, by the functional), mostly too negative, which is about as poor as guessing one value. Only 8 of those were measured from a clean face, and there rev-vdW-DF2 was off by 0.4 eV (56%). The tilts of 22 were off by 23° (109%), mostly too large. The thicknesses of 13 were off by 18%, and the densities of 18 by 19%, both mostly too small. The energies are unchecked. A second, harder search of 55 random layers found a packing over 0.1 eV lower for 3 of them, by up to 0.3 eV (16%). It moved their changes of work function, which depend strongly on the packing, by about 0.14 eV (12%) on average, and by up to 1.6 eV. Finer k-points moved 16 layers' energies by at most 0.02 eV (0.3% on average). The layer is a perfect crystal with at most three molecules in its cell, on a flat face. So small a cell can space the heads unevenly, which overstates a layer's crowding. A real layer has disordered chains, domains and pinholes, and may rebuild the face, as thiolates do on Cu, Ag and Au by binding adatoms. The search started from the stated form of the head, with acidic protons free to move, so another form may be lower. No barrier to forming the layer, or to its falling apart, was calculated. The energies leave out the entropy that a gas loses on binding, and any solvent, so they don't by themselves say which density forms. ", "face": {"name": "hydroxylated α-Al₂O₃(0001), with 15.3 bridging OH per nm²", "made": "The slab was cut from the bulk crystal, with 4 Al–O₃–Al layers, of which the lowest is held. Each outer Al was replaced by three H. Its back is bare and relaxed. It keeps the lattice constants of r²SCAN+rVV10, and was relaxed again in each layer's own cell."}, "molecule": {"formula": "C₈H₂₁NSi", "smiles": "CN(C)[Si](C)(C)CCCC", "R": "butyl"}, "equation": "O–H* + R–SiMe₂(NMe₂) → O–SiMe₂R* + HNMe₂", "notation": "* marks what is on the face, and a negative energy is downhill from the clean face and the gas. A tilt is from the face's normal, and the thickness runs from the clean face's highest atom to each molecule's highest, both other than H, and is averaged over the cell's molecules. The change of work function is that of the vacuum level over the face, against that under the slab. It leaves out band bending.", "layers": [{"molecules_per_nm²": 3.41, "area_per_molecule_Å²": 29.3, "molecules_in_the_cell": 2, "k_points": "3×3", "energy_of_the_equation_per_molecule_eV": {"rev-vdW-DF2": 0.25, "r²SCAN+rVV10": 0.14, "optB88-vdW": 0.04, "BEEF-vdW": 0.82}, "energy_per_area_in_rev-vdW-DF2_eV_per_nm²": 0.9, "change_of_work_function_eV": {"rev-vdW-DF2": 0.42, "r²SCAN+rVV10": 0.48, "optB88-vdW": 0.43, "BEEF-vdW": 0.45}, "tilt_of_each_tail_degrees": [19, 29], "thickness_Å": 6.4, "gauche_bonds_within_the_cell's_tails": 0, "each_molecule's_bonds_to_the_face_Å": ["Si–O 1.67", "Si–O 1.67"], "packings_relaxed_with_the_potential": 80, "DFT's_other_packings_above_it_eV_per_molecule": [0.03, 0.2]}, {"molecules_per_nm²": 2.56, "area_per_molecule_Å²": 39.1, "molecules_in_the_cell": 2, "k_points": "2×2", "energy_of_the_equation_per_molecule_eV": {"rev-vdW-DF2": -0.63, "r²SCAN+rVV10": -0.69, "optB88-vdW": -0.86, "BEEF-vdW": -0.32}, "energy_per_area_in_rev-vdW-DF2_eV_per_nm²": -1.6, "change_of_work_function_eV": {"rev-vdW-DF2": 0.32, "r²SCAN+rVV10": 0.37, "optB88-vdW": 0.33, "BEEF-vdW": 0.36}, "tilt_of_each_tail_degrees": [24, 22], "thickness_Å": 6.4, "gauche_bonds_within_the_cell's_tails": 0, "each_molecule's_bonds_to_the_face_Å": ["Si–O 1.67", "Si–O 1.68"], "packings_relaxed_with_the_potential": 80, "DFT's_other_packings_above_it_eV_per_molecule": [0.0, 0.04]}, {"molecules_per_nm²": 2.04, "area_per_molecule_Å²": 48.9, "molecules_in_the_cell": 2, "k_points": "2×2", "energy_of_the_equation_per_molecule_eV": {"rev-vdW-DF2": -0.61, "r²SCAN+rVV10": -0.68, "optB88-vdW": -0.85, "BEEF-vdW": -0.34}, "energy_per_area_in_rev-vdW-DF2_eV_per_nm²": -1.2, "change_of_work_function_eV": {"rev-vdW-DF2": 0.33, "r²SCAN+rVV10": 0.37, "optB88-vdW": 0.33, "BEEF-vdW": 0.36}, "tilt_of_each_tail_degrees": [27, 74], "thickness_Å": 5.0, "gauche_bonds_within_the_cell's_tails": 0, "each_molecule's_bonds_to_the_face_Å": ["Si–O 1.67", "Si–O 1.68"], "packings_relaxed_with_the_potential": 80, "DFT's_other_packings_above_it_eV_per_molecule": [0.0, 0.07]}], "between_the_densities": {"molecules_per_nm²_with_the_lowest_energy_per_molecule": {"rev-vdW-DF2": 2.56, "r²SCAN+rVV10": 2.56, "optB88-vdW": 2.56, "BEEF-vdW": 2.04}, "one_density_is_within_0.05_eV_of_the_lowest_in_every_method": true, "energy_of_each_added_molecule_eV": {"from 2.04 to 2.56 per nm²": {"rev-vdW-DF2": -0.7, "r²SCAN+rVV10": -0.7, "optB88-vdW": -0.9, "BEEF-vdW": -0.3}, "from 2.56 to 3.41 per nm²": {"rev-vdW-DF2": 2.9, "r²SCAN+rVV10": 2.6, "optB88-vdW": 2.7, "BEEF-vdW": 4.3}}, "note": "An added molecule's energy is a small difference between two layers, which magnifies their errors several times."}, "structure_of_one_layer": {"molecules_per_nm²": 2.56, "cell_Å": [[-8.983, 3.112, 0.0], [-2.695, -7.779, 0.0], [0.0, 0.0, 36.0]], "atoms_Å": ["Al -8.08 -1.56 1.00 held", "O -5.17 -2.52 1.14 held", "O -4.21 -0.10 1.14 held", "O -6.79 -0.49 1.14 held", "Al -7.19 1.04 2.00 held", "Al -5.39 -1.04 2.30", "O -7.48 2.48 3.30", "O -8.30 0.07 3.32", "O -5.79 0.55 3.29", "Al -8.09 -1.56 4.20", "Al -7.20 1.03 4.65", "O -8.73 1.67 5.54", "O -6.96 -0.61 5.54", "O -5.88 2.04 5.47", "Al -5.38 -1.02 6.47", "Al -7.20 -6.20 6.74", "O -5.67 0.47 7.61", "H -5.41 0.24 8.52", "O -6.62 -1.96 7.90", "O -4.00 -1.55 7.67", "H -3.28 -0.88 7.67", "Al -3.59 -3.11 1.00 held", "O -9.66 -0.97 1.14 held", "O -8.71 1.45 1.14 held", "O -2.29 -2.04 1.14 held", "Al -2.69 -0.52 2.00 held", "Al -0.90 -2.59 2.30", "O -2.98 0.93 3.29", "O -3.81 -1.49 3.30", "O -1.29 -1.00 3.30", "Al -3.59 -3.11 4.17", "Al -2.70 -0.51 4.64", "O -4.22 0.12 5.49", "O -2.47 -2.13 5.52", "O -1.39 0.47 5.52", "Al -9.87 0.49 6.45", "Al -2.72 -7.77 6.82", "O -1.08 -1.03 7.93", "O -2.07 -3.55 7.60", "H -1.90 -3.33 8.53", "O -8.51 -0.00 7.68", "H -7.76 0.63 7.68", "Al -4.49 1.56 1.00 held", "O -4.27 -7.19 1.14 held", "O -3.32 -4.77 1.14 held", "O -5.89 -5.15 1.14 held", "Al -6.29 -3.63 2.00 held", "Al -4.49 -5.70 2.30", "O -6.57 -2.18 3.30", "O -7.40 -4.60 3.29", "O -4.89 -4.10 3.29", "Al -4.49 1.55 4.16", "Al -6.29 -3.62 4.64", "O -7.79 -2.99 5.52", "O -6.07 -5.26 5.48", "O -5.00 -2.62 5.52", "Al -4.48 -5.70 6.41", "Al -3.61 -3.08 6.75", "O -4.76 -4.21 7.61", "H -4.44 -4.49 8.48", "O -5.66 -6.69 7.59", "H -5.51 -6.44 8.51", "O -3.09 -6.19 7.65", "H -2.31 -5.58 7.65", "Al 0.00 0.00 1.00 held", "O -8.76 -5.63 1.14 held", "O -7.81 -3.21 1.14 held", "O -10.38 -3.60 1.14 held", "Al -1.80 -5.19 2.00 held", "Al -8.98 -4.15 2.30", "O -2.07 -3.73 3.29", "O -2.92 -6.16 3.30", "O -9.38 -2.56 3.30", "Al -8.98 3.12 4.19", "Al -1.79 -5.19 4.64", "O -3.32 -4.53 5.48", "O -10.57 -3.71 5.48", "O -9.46 -1.08 5.50", "Al -8.99 -4.15 6.41", "Al -8.08 -1.55 6.82", "O -9.30 -2.66 7.60", "H -9.09 -2.92 8.51", "O -10.12 -5.14 7.56", "H -9.87 -5.07 8.50", "O -7.60 -4.67 7.66", "H -6.82 -4.07 7.66", "Si -1.08 -0.94 9.59", "C -2.11 -2.33 10.36", "C -1.83 0.63 10.34", "C 0.64 -0.99 10.41", "C 0.61 -1.07 11.95", "C 2.00 -1.08 12.60", "C 1.94 -1.01 14.13", "H -2.25 -2.09 11.43", "H -3.11 -2.37 9.90", "H -1.65 -3.33 10.33", "H -1.33 1.53 9.97", "H -1.67 0.59 11.43", "H -2.93 0.73 10.22", "H 1.22 -1.84 10.01", "H 1.18 -0.06 10.15", "H 0.06 -1.96 12.28", "H 0.05 -0.20 12.36", "H 2.55 -1.99 12.30", "H 2.59 -0.23 12.21", "H 1.40 -1.87 14.54", "H 1.42 -0.10 14.46", "H 2.95 -1.00 14.57", "Si -6.53 -2.08 9.56", "C -5.50 -0.72 10.38", "C -5.82 -3.68 10.27", "C -8.25 -2.02 10.40", "C -8.19 -1.79 11.92", "C -9.55 -1.90 12.62", "C -9.44 -1.75 14.14", "H -4.49 -0.69 9.96", "H -5.94 0.29 10.34", "H -5.40 -0.97 11.45", "H -4.72 -3.76 10.21", "H -6.29 -4.57 9.83", "H -6.06 -3.68 11.35", "H -8.87 -1.24 9.92", "H -8.76 -2.99 10.24", "H -7.76 -0.79 12.13", "H -7.51 -2.52 12.39", "H -10.24 -1.13 12.22", "H -10.01 -2.87 12.37", "H -9.02 -0.76 14.41", "H -8.78 -2.52 14.57", "H -10.42 -1.84 14.63"]}, "run_times": ["rev-vdW-DF2 relaxation of a molecule in VASP, with the learned potential PET-MAD-S choosing the steps, 4 runs (31 atoms): 263 to 441 s each on 32 vCPUs (AMD EPYC, Intel Xeon).", "single points of a molecule in VASP, in rev-vdW-DF2, optB88-vdW, BEEF-vdW (31 atoms): 317 s on 32 vCPUs (AMD EPYC).", "single points of a molecule in VASP, in r²SCAN+rVV10 (31 atoms): 409 s on 32 vCPUs (AMD EPYC).", "rev-vdW-DF2 relaxation of a molecule in VASP, with the learned potential PET-MAD-S choosing the steps (10 atoms): 458 s on 8 vCPUs (AMD EPYC).", "single points of a molecule in VASP, in rev-vdW-DF2, optB88-vdW, BEEF-vdW (10 atoms): 708 s on 8 vCPUs (AMD EPYC).", "single points of a molecule in VASP, in r²SCAN+rVV10 (10 atoms): 599 s on 8 vCPUs (AMD EPYC).", "search over packings with the learned potential PET-MAD-S and D3, 3 runs (108 to 152 atoms): 814 to 1,090 s each on 32 vCPUs (AMD EPYC).", "rev-vdW-DF2 relaxation in VASP, with the learned potential PET-MAD-S choosing the steps, 16 runs (66 to 152 atoms): 883 to 3,472 s each on 32 vCPUs (AMD EPYC, Intel Xeon).", "single points in VASP, in rev-vdW-DF2, optB88-vdW, BEEF-vdW, 6 runs (66 to 152 atoms): 495 to 1,376 s each on 32 vCPUs (AMD EPYC).", "single points in VASP, in r²SCAN+rVV10, 6 runs (66 to 152 atoms): 836 to 1,941 s each on 32 vCPUs (AMD EPYC, Intel Xeon).", "single points in VASP, in rev-vdW-DF2, with spin, 3 runs (108 to 152 atoms): 610 to 807 s each on 32 vCPUs (AMD EPYC, Intel Xeon)."]}